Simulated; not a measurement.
{"material": "P6₃/mmc LiO(0001) on C2/c Nb₂O₅(100)", "family": "junctions of semiconductors and insulators", "design": {"substrate": "Nb2O5", "film": "LiO", "fit": 1}, "method": "One abrupt interface between two stoichiometric slabs in vacuum, at 0 K, with the film strained to the substrate. Indices are on the axes of each space group's standard setting. Each crystal was relaxed beforehand in r²SCAN+rVV10 in VASP. The learned potential PET-MAD ranked its faces and endings, and with D3 chose the arrangement, and but for magnetic metals and some other magnets set the film's thinning and inner displacements and each slab's far face, which DFT holds as they are. r²SCAN+rVV10 in our DFT code (PAW, 480 eV, dipole correction) relaxed up to 6 Å on each side of the interface, and the same atoms of each slab alone, for up to three pairs of endings. The values are those of the pair with the highest work of separation less the cost of its two cuts, which is the potential's less what the bare slabs gain in DFT. Band edges are those of the unstrained bulk crystals in HSE06, plus any spin–orbit shift from r²SCAN in VASP, lined up by the atoms' potentials in each slab's middle, and followed to the interface along any field there.", "check_against_measurements": {"summary": "The valence offsets were compared with published measurements on 103 pairs, whatever face was measured, and the conduction offsets on 40, many of them derived from measured gaps. They were 0.91 and 0.93 eV off (root mean square). Half of the valence offsets were within 0.38 eV, but 19 missed by over 1 eV, and the worst by 3.9 eV. Sorted afterwards, those with a face that is said to be made neutral by a partly filled plane, or with a warning of a field, did no better than predicting no change, and those with a gap of over 6 eV were about 1.2 eV off. The work and the dipole are unchecked. About a fifth of the library was added after this comparison: most of its magnets, ordered alloys and semimetals, every crystal of over 24 atoms, and those with Pr, Nd or a noble gas.", "properties": {"valence offset": {"bar": "missed, with a mean error in a change of 0.92 eV, against a bar of 0.35 and 1.76 for predicting no change", "least_change_taken_as_resolved": "0.95 eV"}, "conduction offset": {"bar": "missed, with a mean error in a change of 0.70 eV, against a bar of 0.35 and 1.42 for predicting no change", "least_change_taken_as_resolved": "0.95 eV"}}}, "known_limit": "Our DFT code often warns that a k-mesh, which is shifted off Γ, lacks the crystal's symmetry. For 107 bulk crystals with that warning, the HSE06 gaps were within 0.1 eV of VASP's. Its effect on the slabs is untested.", "warnings": ["Nothing tests how far the two crystals would react in time, or whether this interface could be grown. Other faces, endings or oxygen contents can give very different values."], "caution": "Some of these results are doubtful; see the notes after them.", "substrate": {"formula": "Nb2O5", "space_group": "C2/c", "lattice_lengths_A": [12.77, 4.868, 5.545], "face": "(100)", "cells_in_the_ending": 1, "outer_planes_before_relaxing": "O₂, Nb₂ at 0.8 Å, O₂ at 1.2 Å, O₂ at 2.5 Å", "on_the_relaxed_bare_face": "each element's outermost atom lies at a depth of 0.0 Å for O and 0.8 Å for Nb", "hse06_gap_eV": 4.11, "r2scan_rvv10_gap_without_spin_orbit_coupling_eV": 3.09, "spin_orbit_coupling_included": true, "bare_ionisation_energy_eV": 8.83, "bare_electron_affinity_eV": 4.72}, "film": {"formula": "LiO", "space_group": "P6_3/mmc", "lattice_lengths_A": [3.1, 3.1, 7.562], "face": "(0001)", "cells_in_the_ending": 2, "outer_planes_before_relaxing": "Li, O₂ at 1.1 Å, Li₂ at 1.9 Å, O₂ at 2.7 Å", "on_the_relaxed_bare_face": "each element's outermost atom lies at a depth of 0.0 Å for Li and 0.5 Å for O", "note": "The lattice lengths are the unstrained crystal's, and the bare levels the strained film's.", "hse06_gap_eV": 4.36, "r2scan_rvv10_gap_without_spin_orbit_coupling_eV": 2.72, "spin_orbit_coupling_included": false, "bare_ionisation_energy_eV": 4.65, "bare_electron_affinity_eV": 0.29}, "fit": "6 cells of LiO(0001) on 2 of Nb₂O₅(100), with [01-10] along [001], in 54.0 Å² and 204 atoms; the film is strained by +4.7% and +3.2% in the plane and −0.3% along its normal", "values": {"valence_offset_eV": 2.84, "conduction_offset_eV": 3.1, "work_of_separation_J_per_m2": 0.62, "shortest_distance_across_A": 1.91, "interface_dipole_eV": -1.34, "alignment": "staggered (type II), with the lower conduction edge in Nb₂O₅ and the higher valence edge in LiO"}, "standard_errors": {}, "definitions": {"valence_offset_eV": "The film's valence edge less the substrate's.", "conduction_offset_eV": "The film's conduction edge less the substrate's.", "work_of_separation_J_per_m2": "The energy to part the interface into two relaxed slabs, with the film still strained.", "shortest_distance_across_A": "The shortest distance between an atom of the substrate and one of the film.", "interface_dipole_eV": "How far joining raises the film's levels against the substrate's, from where a common vacuum level puts them."}, "search": ["the learned potential PET-MAD, with D3's dispersion, relaxed 32 placings, and has a work of separation of 0.99 J/m² for this one", "Nb₂O₅ ends, before relaxing and in one cell of its face, in O₂, Nb₂ at 0.8 Å, O₂ at 1.2 Å, O₂ at 2.5 Å", "LiO(0001) is made neutral by a partly filled outer plane, and ends, before relaxing and in 2 cells of its face, in Li, O₂ at 1.1 Å, Li₂ at 1.9 Å, O₂ at 2.7 Å"], "other_endings": [], "bonding": "shortest distance across 1.91 Å (Li–O, the film's atom first); contacts within 1.17 times their covalent radii and 0.7 Å of both atoms' shortest: Li–O 5.6 per nm² at 1.91–2.01 Å", "structure": {"cell_A": [[0.0, 5.545, 0.0], [-9.736, 0.0, 0.0], [0.0, 0.0, 50.4]], "symbols": "O O Nb Nb O O O O O O Nb Nb O O O O Nb Nb O O O O O O Nb Nb O O O O Nb Nb O O O O O O Nb Nb O O O O Nb Nb O O O O O O Nb Nb O O O O Nb Nb O O O O O O Nb Nb O O O O Nb Nb O O O O O O Nb Nb O O Li O O Li Li O O Li Li O O Li Li O O Li Li O O Li Li O O Li Li O O Li Li O O Li Li O O Li Li O O Li Li O O Li Li O O Li Li O O Li Li O O Li Li O O Li Li O O Li Li O O Li Li O O Li Li O O Li Li O O Li Li O O Li Li O O Li Li O O Li Li O O Li Li O O Li Li O O Li Li O O Li Li O O Li Li O O Li Li O O Li", "substrate_atoms": 84, "positions_from_the_learned_potential_A": [[-4.73, 5.12, 6.65], [-0.14, 2.35, 6.64], [-3.79, 3.54, 7.44], [-1.09, 0.77, 7.45], [-2.54, 2.12, 7.43], [-2.33, 4.9, 7.43], [-0.51, 0.87, 9.24], [-4.36, 3.64, 9.24], [-2.15, 2.78, 10.57], [-2.72, 0.01, 10.57], [-1.18, 1.32, 10.97], [-3.68, 4.09, 10.97], [-0.35, 4.97, 11.78], [-4.52, 2.2, 11.78], [-2.08, 1.14, 12.87], [-2.79, 3.91, 12.87], [-1.26, 4.81, 13.69], [-3.61, 2.03, 13.69], [-0.28, 3.34, 14.07], [-4.59, 0.57, 14.07], [-2.92, 2.5, 15.41], [-1.95, 5.27, 15.41], [-4.59, 4.43, 16.75], [-0.28, 1.66, 16.75], [-3.61, 2.97, 17.13], [-1.26, 0.19, 17.13], [-2.79, 1.09, 17.95], [-2.08, 3.86, 17.95], [-4.52, 2.81, 19.05], [-0.36, 0.03, 19.06], [-3.67, 0.89, 19.8], [-1.2, 3.67, 19.81], [-2.73, 4.98, 20.26], [-2.15, 2.21, 20.26], [-0.48, 4.1, 21.57], [-4.42, 1.43, 21.52], [-2.33, 0.27, 23.15], [-2.67, 3.08, 23.37], [-1.11, 4.21, 23.31], [-3.75, 1.49, 23.24], [-0.24, 2.64, 24.15], [-4.7, 0.06, 24.17], [-9.59, 5.12, 6.65], [-5.01, 2.35, 6.64], [-8.66, 3.54, 7.44], [-5.95, 0.77, 7.45], [-7.41, 2.12, 7.43], [-7.2, 4.9, 7.43], [-5.38, 0.87, 9.24], [-9.22, 3.64, 9.24], [-7.02, 2.78, 10.57], [-7.58, 0.01, 10.57], [-6.05, 1.32, 10.97], [-8.55, 4.09, 10.97], [-5.22, 4.97, 11.78], [-9.38, 2.2, 11.78], [-6.95, 1.14, 12.87], [-7.65, 3.91, 12.87], [-6.13, 4.81, 13.69], [-8.48, 2.03, 13.69], [-5.14, 3.34, 14.07], [-9.46, 0.57, 14.07], [-7.79, 2.5, 15.41], [-6.82, 5.27, 15.41], [-9.46, 4.43, 16.75], [-5.14, 1.66, 16.75], [-8.48, 2.97, 17.13], [-6.13, 0.19, 17.13], [-7.65, 1.09, 17.95], [-6.95, 3.86, 17.95], [-9.39, 2.79, 19.06], [-5.22, 0.02, 19.05], [-8.55, 0.9, 19.82], [-6.06, 3.68, 19.85], [-7.6, 4.98, 20.22], [-7.02, 2.22, 20.25], [-5.5, 4.21, 21.66], [-9.14, 1.27, 21.64], [-7.24, 0.27, 23.91], [-7.53, 3.05, 23.3], [-5.99, 4.23, 23.45], [-8.65, 1.5, 23.41], [-5.07, 2.79, 24.15], [-0.03, 5.46, 24.2], [-8.86, 3.19, 43.76], [-2.37, 1.46, 43.1], [-0.75, 4.07, 43.26], [-0.75, 2.13, 42.35], [-8.87, 5.19, 42.59], [-2.37, 1.36, 41.57], [-0.75, 4.06, 41.73], [-8.87, 3.18, 40.57], [-0.76, 0.38, 40.53], [-0.75, 2.23, 39.45], [-8.87, 5.01, 39.45], [-2.38, 1.31, 38.68], [-0.75, 4.08, 38.68], [-0.75, 2.23, 37.91], [-8.87, 5.01, 37.91], [-8.87, 3.16, 36.79], [-0.75, 0.39, 36.79], [-2.38, 1.32, 35.68], [-0.75, 4.09, 35.68], [-0.75, 2.24, 34.91], [-8.87, 5.01, 34.91], [-2.37, 1.32, 34.14], [-0.75, 4.09, 34.14], [-8.87, 3.16, 33.03], [-0.75, 0.39, 33.03], [-0.75, 2.23, 31.91], [-8.87, 5.01, 31.91], [-2.38, 1.31, 31.14], [-0.75, 4.08, 31.14], [-0.75, 2.23, 30.39], [-8.86, 5.0, 30.4], [-8.9, 3.14, 29.2], [-0.74, 0.44, 29.17], [-2.4, 1.32, 28.03], [-0.77, 4.15, 28.25], [-0.78, 2.44, 27.06], [-8.85, 4.94, 27.35], [-2.41, 1.26, 26.51], [-0.76, 4.27, 26.74], [-0.72, 0.44, 25.87], [-2.37, 3.19, 43.76], [-5.62, 1.46, 43.1], [-3.99, 4.07, 43.26], [-4.0, 2.13, 42.35], [-2.38, 5.19, 42.59], [-5.62, 1.36, 41.57], [-4.0, 4.06, 41.73], [-2.38, 3.18, 40.57], [-4.0, 0.38, 40.53], [-4.0, 2.23, 39.45], [-2.38, 5.01, 39.45], [-5.62, 1.31, 38.68], [-4.0, 4.08, 38.68], [-4.0, 2.23, 37.91], [-2.38, 5.01, 37.91], [-2.37, 3.16, 36.79], [-4.0, 0.39, 36.79], [-5.62, 1.32, 35.68], [-4.0, 4.09, 35.68], [-4.0, 2.24, 34.91], [-2.38, 5.01, 34.91], [-5.62, 1.32, 34.14], [-4.0, 4.09, 34.14], [-2.38, 3.16, 33.03], [-4.0, 0.39, 33.03], [-4.0, 2.23, 31.91], [-2.38, 5.01, 31.91], [-5.62, 1.31, 31.14], [-4.0, 4.08, 31.14], [-3.99, 2.22, 30.4], [-2.37, 5.0, 30.4], [-2.4, 3.16, 29.21], [-4.02, 0.43, 29.22], [-5.64, 1.28, 28.23], [-4.01, 4.13, 28.32], [-4.0, 2.36, 27.1], [-2.39, 4.96, 27.4], [-5.62, 1.25, 26.72], [-4.01, 4.19, 26.81], [-4.11, 0.26, 25.95], [-5.62, 3.19, 43.76], [-8.86, 1.46, 43.1], [-7.24, 4.07, 43.26], [-7.24, 2.13, 42.35], [-5.62, 5.19, 42.59], [-8.86, 1.36, 41.57], [-7.24, 4.06, 41.73], [-5.62, 3.18, 40.57], [-7.25, 0.38, 40.53], [-7.24, 2.23, 39.45], [-5.62, 5.01, 39.45], [-8.87, 1.31, 38.68], [-7.24, 4.08, 38.68], [-7.24, 2.23, 37.91], [-5.62, 5.01, 37.91], [-5.62, 3.16, 36.79], [-7.24, 0.39, 36.79], [-8.87, 1.32, 35.68], [-7.24, 4.09, 35.68], [-7.24, 2.24, 34.91], [-5.62, 5.01, 34.91], [-8.87, 1.32, 34.14], [-7.24, 4.09, 34.14], [-5.62, 3.16, 33.03], [-7.24, 0.39, 33.03], [-7.24, 2.23, 31.91], [-5.62, 5.01, 31.91], [-8.87, 1.31, 31.14], [-7.24, 4.08, 31.14], [-7.24, 2.23, 30.4], [-5.62, 5.0, 30.4], [-5.6, 3.11, 29.24], [-7.26, 0.43, 29.2], [-8.84, 1.31, 28.15], [-7.24, 4.12, 28.2], [-7.23, 2.39, 27.19], [-5.63, 4.92, 27.49], [-8.84, 1.29, 26.64], [-7.22, 4.22, 26.69], [-7.17, 0.39, 25.88]], "relaxed_positions_A": [[-4.73, 5.12, 6.65], [-0.14, 2.35, 6.64], [-3.79, 3.54, 7.44], [-1.09, 0.77, 7.45], [-2.54, 2.12, 7.43], [-2.33, 4.9, 7.43], [-0.51, 0.87, 9.24], [-4.36, 3.64, 9.24], [-2.15, 2.78, 10.57], [-2.72, 0.01, 10.57], [-1.18, 1.32, 10.97], [-3.68, 4.09, 10.97], [-0.35, 4.97, 11.78], [-4.52, 2.2, 11.78], [-2.08, 1.14, 12.87], [-2.79, 3.91, 12.87], [-1.26, 4.81, 13.69], [-3.61, 2.03, 13.69], [-0.28, 3.34, 14.07], [-4.59, 0.57, 14.07], [-2.92, 2.5, 15.41], [-1.95, 5.27, 15.41], [-4.59, 4.43, 16.75], [-0.28, 1.66, 16.75], [-3.61, 2.97, 17.13], [-1.26, 0.19, 17.13], [-2.79, 1.09, 17.95], [-2.08, 3.86, 17.95], [-4.52, 2.82, 19.05], [-0.36, 0.04, 19.05], [-3.68, 0.92, 19.82], [-1.19, 3.69, 19.83], [-2.73, 5.0, 20.26], [-2.15, 2.23, 20.25], [-0.48, 4.11, 21.57], [-4.41, 1.44, 21.53], [-2.33, 0.29, 23.13], [-2.68, 3.1, 23.37], [-1.11, 4.23, 23.33], [-3.73, 1.51, 23.27], [-0.25, 2.65, 24.12], [-4.71, 0.07, 24.15], [-9.59, 5.12, 6.65], [-5.01, 2.35, 6.64], [-8.66, 3.54, 7.44], [-5.95, 0.77, 7.45], [-7.41, 2.12, 7.43], [-7.2, 4.9, 7.43], [-5.38, 0.87, 9.24], [-9.22, 3.64, 9.24], [-7.02, 2.78, 10.57], [-7.58, 0.01, 10.57], [-6.05, 1.32, 10.97], [-8.55, 4.09, 10.97], [-5.22, 4.97, 11.78], [-9.38, 2.2, 11.78], [-6.95, 1.14, 12.87], [-7.65, 3.91, 12.87], [-6.13, 4.81, 13.69], [-8.48, 2.03, 13.69], [-5.14, 3.34, 14.07], [-9.46, 0.57, 14.07], [-7.79, 2.5, 15.41], [-6.82, 5.27, 15.41], [-9.46, 4.43, 16.75], [-5.14, 1.66, 16.75], [-8.48, 2.97, 17.13], [-6.13, 0.19, 17.13], [-7.65, 1.09, 17.95], [-6.95, 3.86, 17.95], [-9.39, 2.8, 19.05], [-5.22, 0.03, 19.05], [-8.55, 0.92, 19.84], [-6.05, 3.7, 19.87], [-7.59, 5.0, 20.21], [-7.02, 2.24, 20.25], [-5.48, 4.22, 21.65], [-9.14, 1.29, 21.64], [-7.25, 0.28, 23.89], [-7.54, 3.07, 23.26], [-5.98, 4.25, 23.47], [-8.63, 1.53, 23.42], [-5.09, 2.8, 24.15], [-0.03, 5.47, 24.18], [-8.87, 3.18, 43.75], [-2.38, 1.46, 43.09], [-0.75, 4.06, 43.25], [-0.75, 2.13, 42.35], [-8.87, 5.19, 42.58], [-2.38, 1.35, 41.57], [-0.75, 4.06, 41.72], [-8.87, 3.18, 40.57], [-0.76, 0.38, 40.52], [-0.76, 2.23, 39.44], [-8.87, 5.0, 39.44], [-2.38, 1.31, 38.67], [-0.76, 4.08, 38.67], [-0.76, 2.23, 37.9], [-8.87, 5.0, 37.9], [-8.87, 3.16, 36.79], [-0.76, 0.39, 36.79], [-2.38, 1.32, 35.68], [-0.76, 4.09, 35.68], [-0.76, 2.24, 34.9], [-8.87, 5.01, 34.9], [-2.38, 1.32, 34.13], [-0.76, 4.09, 34.13], [-8.87, 3.16, 33.02], [-0.76, 0.39, 33.02], [-0.76, 2.23, 31.91], [-8.87, 5.0, 31.91], [-2.38, 1.31, 31.14], [-0.76, 4.08, 31.14], [-0.76, 2.23, 30.37], [-8.87, 5.0, 30.38], [-8.88, 3.15, 29.23], [-0.73, 0.41, 29.2], [-2.41, 1.31, 27.94], [-0.78, 4.14, 28.21], [-0.78, 2.42, 27.12], [-8.85, 4.93, 27.35], [-2.43, 1.22, 26.42], [-0.76, 4.24, 26.7], [-0.72, 0.43, 25.89], [-2.38, 3.18, 43.75], [-5.62, 1.46, 43.09], [-4.0, 4.06, 43.25], [-4.0, 2.13, 42.35], [-2.38, 5.19, 42.58], [-5.62, 1.35, 41.57], [-4.0, 4.06, 41.72], [-2.38, 3.18, 40.57], [-4.01, 0.38, 40.52], [-4.0, 2.23, 39.44], [-2.38, 5.0, 39.44], [-5.62, 1.31, 38.67], [-4.0, 4.08, 38.67], [-4.0, 2.23, 37.9], [-2.38, 5.0, 37.9], [-2.38, 3.16, 36.79], [-4.0, 0.39, 36.79], [-5.62, 1.32, 35.68], [-4.0, 4.09, 35.68], [-4.0, 2.24, 34.9], [-2.38, 5.01, 34.9], [-5.62, 1.32, 34.13], [-4.0, 4.09, 34.13], [-2.38, 3.16, 33.02], [-4.0, 0.39, 33.02], [-4.0, 2.23, 31.91], [-2.38, 5.0, 31.91], [-5.62, 1.31, 31.14], [-4.0, 4.08, 31.14], [-4.0, 2.22, 30.38], [-2.38, 5.01, 30.38], [-2.39, 3.17, 29.24], [-4.02, 0.41, 29.24], [-5.64, 1.27, 28.2], [-4.0, 4.11, 28.28], [-4.01, 2.34, 27.17], [-2.39, 4.93, 27.39], [-5.63, 1.23, 26.69], [-4.02, 4.16, 26.77], [-4.12, 0.27, 25.96], [-5.62, 3.18, 43.75], [-8.87, 1.46, 43.09], [-7.24, 4.06, 43.25], [-7.24, 2.13, 42.35], [-5.63, 5.19, 42.58], [-8.87, 1.35, 41.57], [-7.25, 4.06, 41.72], [-5.63, 3.18, 40.57], [-7.25, 0.38, 40.52], [-7.25, 2.23, 39.44], [-5.62, 5.0, 39.44], [-8.87, 1.31, 38.67], [-7.25, 4.08, 38.67], [-7.25, 2.23, 37.9], [-5.62, 5.0, 37.9], [-5.62, 3.16, 36.79], [-7.25, 0.39, 36.79], [-8.87, 1.32, 35.68], [-7.25, 4.09, 35.68], [-7.25, 2.24, 34.9], [-5.62, 5.01, 34.9], [-8.87, 1.32, 34.13], [-7.25, 4.09, 34.13], [-5.62, 3.16, 33.02], [-7.25, 0.39, 33.02], [-7.25, 2.23, 31.91], [-5.62, 5.0, 31.91], [-8.87, 1.31, 31.14], [-7.25, 4.08, 31.14], [-7.25, 2.23, 30.38], [-5.63, 5.0, 30.39], [-5.6, 3.1, 29.27], [-7.25, 0.43, 29.22], [-8.84, 1.33, 28.07], [-7.24, 4.11, 28.16], [-7.23, 2.38, 27.22], [-5.64, 4.91, 27.5], [-8.84, 1.26, 26.56], [-7.24, 4.19, 26.64], [-7.19, 0.39, 25.9]], "largest_force_eV_per_A": 0.058}, "notes_on_the_results": {"warnings": ["The slab of Nb₂O₅ carries a field, by which its levels are put 0.21 eV lower at the interface than in its middle. The values are less sure for that.", "In the slab of LiO, the elements' potentials have shifted from the bulk's by amounts that differ by 0.31 eV, and their mean places its edges.", "LiO's bare levels, and so the dipole, are those of its partly filled plane, and may be far from a real surface's. So may the line-up, where the crystals hardly bond."]}, "run_times": ["structure search with the learned potential PET-MAD and D3 (204 atoms): 349 s on 16 vCPUs (Intel Xeon).", "r²SCAN+rVV10 potentials and edges of a bulk crystal in our DFT code, 2 runs (8 to 14 atoms): 4 to 8 s each on 16 vCPUs (AMD EPYC, Intel Xeon).", "HSE06 band edges of a bulk crystal in our DFT code, 2 runs (8 to 14 atoms): 3 to 19 s each on 16 vCPUs (AMD EPYC, Intel Xeon).", "r²SCAN+rVV10 relaxation of a slab in our DFT code, 3 runs (84 to 204 atoms): 68 to 506 s each on 16 vCPUs (AMD EPYC).", "r²SCAN+rVV10 single point of a slab in our DFT code, 3 runs (84 to 204 atoms): 21 to 152 s each on 16 vCPUs (AMD EPYC)."]}